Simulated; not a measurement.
{"material": "Imma SiB₃(110) on Pc Ag₂ZnSiS₄(010)", "family": "junctions of semiconductors and insulators", "design": {"substrate": "Ag2ZnSiS4", "film": "SiB3", "fit": 1}, "method": "One abrupt interface between two stoichiometric slabs in vacuum, at 0 K, with the film strained to the substrate. Indices are on the axes of each space group's standard setting. Each crystal was relaxed beforehand in r²SCAN+rVV10 in VASP. The learned potential PET-MAD ranked its faces and endings, and with D3 chose the arrangement, and but for magnetic metals and some other magnets set the film's thinning and inner displacements and each slab's far face, which DFT holds as they are. r²SCAN+rVV10 in our DFT code (PAW, 480 eV, dipole correction) relaxed up to 6 Å on each side of the interface, and the same atoms of each slab alone, for up to three pairs of endings. The values are those of the pair with the highest work of separation less the cost of its two cuts, which is the potential's less what the bare slabs gain in DFT. Band edges are those of the unstrained bulk crystals in HSE06, plus any spin–orbit shift from r²SCAN in VASP, lined up by the atoms' potentials in each slab's middle, and followed to the interface along any field there.", "check_against_measurements": {"summary": "The valence offsets were compared with published measurements on 103 pairs, whatever face was measured, and the conduction offsets on 40, many of them derived from measured gaps. They were 0.91 and 0.93 eV off (root mean square). Half of the valence offsets were within 0.38 eV, but 19 missed by over 1 eV, and the worst by 3.9 eV. Sorted afterwards, those with a face that is said to be made neutral by a partly filled plane, or with a warning of a field, did no better than predicting no change, and those with a gap of over 6 eV were about 1.2 eV off. The work and the dipole are unchecked. About a fifth of the library was added after this comparison: most of its magnets, ordered alloys and semimetals, every crystal of over 24 atoms, and those with Pr, Nd or a noble gas.", "properties": {"valence offset": {"bar": "missed, with a mean error in a change of 0.92 eV, against a bar of 0.35 and 1.76 for predicting no change", "least_change_taken_as_resolved": "0.95 eV"}, "conduction offset": {"bar": "missed, with a mean error in a change of 0.70 eV, against a bar of 0.35 and 1.42 for predicting no change", "least_change_taken_as_resolved": "0.95 eV"}}}, "known_limit": "Our DFT code often warns that a k-mesh, which is shifted off Γ, lacks the crystal's symmetry. For 107 bulk crystals with that warning, the HSE06 gaps were within 0.1 eV of VASP's. Its effect on the slabs is untested.", "warnings": ["Only those faces of SiB₃ that have small cells were tried, so it may have one of lower energy.", "Nothing tests how far the two crystals would react in time, or whether this interface could be grown. Other faces, endings or oxygen contents can give very different values."], "caution": "Some of these results are doubtful; see the notes after them.", "substrate": {"formula": "Ag2ZnSiS4", "space_group": "Pc", "lattice_lengths_A": [6.402, 6.529, 10.095], "face": "(010)", "cells_in_the_ending": 1, "outer_planes_before_relaxing": "AgZnS₂, SiS at 1.0 Å, AgS at 1.3 Å", "on_the_relaxed_bare_face": "each element's outermost atom lies at a depth of 0.0 Å for S, 0.9 Å for Ag, 1.1 Å for Zn and 1.1 Å for Si", "hse06_gap_eV": 2.98, "r2scan_rvv10_gap_without_spin_orbit_coupling_eV": 2.24, "spin_orbit_coupling_included": true, "bare_ionisation_energy_eV": 6.68, "bare_electron_affinity_eV": 3.7}, "film": {"formula": "SiB3", "space_group": "Imma", "lattice_lengths_A": [8.352, 12.542, 6.2], "face": "(110)", "cells_in_the_ending": 1, "outer_planes_before_relaxing": "B, SiB₂ at 0.4 Å, B₂ at 1.1 Å, Si₂B₂ at 1.6 Å", "on_the_relaxed_bare_face": "each element's outermost atom lies at a depth of 0.0 Å for B and 0.8 Å for Si", "note": "The lattice lengths are the unstrained crystal's, and the bare levels the strained film's.", "hse06_gap_eV": 2.19, "r2scan_rvv10_gap_without_spin_orbit_coupling_eV": 1.53, "spin_orbit_coupling_included": false, "bare_ionisation_energy_eV": 5.86, "bare_electron_affinity_eV": 3.68}, "fit": "2 cells of SiB₃(110) on 2 of Ag₂ZnSiS₄(010), with [001] along [100], in 100.6 Å² and 320 atoms; the film is strained by +4.5% and +3.1% in the plane and −1.4% along its normal", "values": {"valence_offset_eV": 0.39, "conduction_offset_eV": -0.4, "work_of_separation_J_per_m2": 1.83, "shortest_distance_across_A": 1.89, "interface_dipole_eV": -0.43, "alignment": "straddling (type I), with the lower conduction edge in SiB₃ and the higher valence edge in SiB₃"}, "standard_errors": {}, "definitions": {"valence_offset_eV": "The film's valence edge less the substrate's.", "conduction_offset_eV": "The film's conduction edge less the substrate's.", "work_of_separation_J_per_m2": "The energy to part the interface into two relaxed slabs, with the film still strained.", "shortest_distance_across_A": "The shortest distance between an atom of the substrate and one of the film.", "interface_dipole_eV": "How far joining raises the film's levels against the substrate's, from where a common vacuum level puts them."}, "search": ["the learned potential PET-MAD, with D3's dispersion, relaxed 32 placings, and has a work of separation of 1.97 J/m² for this one", "Ag₂ZnSiS₄ ends, before relaxing and in one cell of its face, in AgZnS₂, SiS at 1.0 Å, AgS at 1.3 Å", "SiB₃ ends, before relaxing and in one cell of its face, in B, SiB₂ at 0.4 Å, B₂ at 1.1 Å, Si₂B₂ at 1.6 Å"], "other_endings": [], "bonding": "shortest distance across 1.89 Å (B–S, the film's atom first); contacts within 1.17 times their covalent radii and 0.7 Å of both atoms' shortest: B–S 4.0 per nm² at 1.89–1.92 Å, B–Zn 2.0 per nm² at 2.02–2.07 Å, Si–S 2.0 per nm² at 2.24–2.36 Å, Si–Ag 6.0 per nm² at 2.46–2.72 Å", "structure": {"cell_A": [[6.402, 0.0, 0.0], [-0.13, 15.715, 0.0], [0.0, 0.0, 56.0]], "symbols": "S Ag S Zn S Si Ag S S Ag Si S Zn S Ag S S Ag S Zn S Si Ag S S Ag Si S Zn S Ag S S Ag S Zn S Si Ag S S Ag Si S Zn S Ag S S Ag S Zn S Si Ag S S Ag Si S Zn S Ag S S Ag S Zn S Si Ag S S Ag Si S Zn S Ag S S Ag S Zn S Si Ag S S Ag Si S Zn S Ag S B B B Si B B Si B B Si B B Si B B B B B B Si B B Si B B Si B B Si B B B B B B Si B B Si B B Si B B Si B B B B B B Si B B Si B B Si B B Si B B B B B B Si B B Si B B Si B B Si B B B B B B Si B B Si B B Si B B Si B B B B B B Si B B Si B B Si B B Si B B B B B B Si B B Si B B Si B B Si B B B B B B Si B B Si B B Si B B Si B B B B B B Si B B Si B B Si B B Si B B B B B B Si B B Si B B Si B B Si B B B B B B Si B B Si B B Si B B Si B B B B B B Si B B Si B B Si B B Si B B B B B B Si B B Si B B Si B B Si B B B", "substrate_atoms": 96, "positions_from_the_learned_potential_A": [[3.69, 6.22, 6.9], [5.93, 5.83, 7.78], [4.04, 1.84, 7.22], [6.16, 1.88, 7.96], [1.08, 0.06, 7.82], [3.24, 0.03, 8.04], [3.35, 4.12, 8.25], [0.75, 3.83, 8.59], [3.79, 7.84, 10.12], [-0.06, 7.83, 10.18], [0.01, 3.99, 10.6], [4.28, 4.07, 10.67], [3.19, 5.99, 11.38], [0.85, 5.76, 11.43], [3.09, 1.98, 11.43], [0.6, 2.17, 11.57], [3.78, 6.13, 13.65], [6.26, 5.9, 13.78], [4.05, 1.79, 13.8], [6.38, 2.03, 13.82], [1.09, 0.14, 14.57], [3.22, 0.04, 14.67], [3.17, 3.93, 14.88], [0.65, 3.87, 15.05], [3.82, 7.8, 16.7], [-0.06, 7.86, 16.87], [-0.02, 3.97, 17.07], [4.26, 4.07, 17.17], [3.14, 5.96, 17.93], [0.82, 5.72, 17.94], [3.09, 1.98, 17.96], [0.61, 2.2, 18.1], [3.75, 6.19, 20.13], [6.26, 6.47, 20.18], [4.07, 1.79, 20.43], [0.01, 2.04, 20.37], [1.08, 0.33, 21.54], [3.19, 0.05, 21.31], [2.97, 3.93, 20.96], [0.47, 4.15, 21.31], [4.1, 7.57, 23.12], [2.58, 8.5, 24.82], [0.46, 3.87, 23.38], [5.21, 2.74, 23.96], [4.35, 5.78, 24.58], [0.47, 5.79, 24.44], [3.83, 0.19, 25.58], [2.21, 2.86, 24.01], [3.63, 14.08, 6.9], [5.87, 13.69, 7.78], [3.98, 9.7, 7.22], [6.09, 9.74, 7.96], [1.02, 7.92, 7.82], [3.17, 7.89, 8.04], [3.29, 11.98, 8.25], [0.68, 11.69, 8.59], [3.72, 15.7, 10.12], [-0.13, 15.69, 10.18], [-0.06, 11.84, 10.6], [4.21, 11.93, 10.67], [3.13, 13.85, 11.38], [0.79, 13.62, 11.43], [3.02, 9.84, 11.43], [0.53, 10.03, 11.57], [3.71, 13.99, 13.65], [6.2, 13.76, 13.78], [3.99, 9.65, 13.8], [6.31, 9.88, 13.82], [1.03, 8.0, 14.57], [3.15, 7.89, 14.67], [3.1, 11.79, 14.88], [0.58, 11.73, 15.05], [3.75, 15.66, 16.7], [-0.13, 15.72, 16.87], [-0.08, 11.82, 17.07], [4.19, 11.93, 17.17], [3.08, 13.81, 17.93], [0.76, 13.58, 17.94], [3.03, 9.83, 17.96], [0.54, 10.06, 18.1], [3.67, 14.09, 20.11], [6.16, 14.36, 20.14], [4.05, 9.64, 20.38], [0.0, 9.88, 20.37], [1.06, 8.18, 21.53], [3.16, 7.91, 21.25], [2.96, 11.8, 20.86], [0.44, 12.04, 21.23], [3.98, 15.16, 23.1], [1.16, 0.56, 24.5], [0.52, 11.86, 23.31], [5.37, 10.66, 24.05], [3.1, 13.47, 24.47], [0.58, 13.73, 24.42], [6.16, 8.32, 24.96], [2.41, 11.08, 23.86], [2.18, 6.42, 49.1], [1.34, 5.05, 48.89], [2.96, 5.01, 48.87], [5.35, 7.58, 48.4], [0.68, 6.54, 48.27], [3.66, 6.48, 48.23], [2.57, 9.51, 47.63], [2.16, 7.47, 47.72], [5.26, 11.78, 47.79], [4.89, 9.74, 47.66], [0.65, 4.91, 47.31], [3.6, 4.84, 47.27], [2.07, 11.75, 46.86], [1.15, 6.48, 46.55], [3.14, 6.44, 46.52], [2.12, 4.94, 46.25], [5.3, 8.71, 45.88], [6.34, 7.23, 45.53], [4.35, 7.17, 45.49], [2.13, 9.7, 45.29], [0.35, 8.85, 44.85], [3.89, 8.75, 44.78], [4.88, 11.85, 44.46], [5.3, 9.77, 44.34], [5.39, 6.31, 44.29], [2.54, 12.08, 44.23], [0.41, 7.32, 43.84], [3.94, 7.24, 43.78], [2.17, 6.41, 43.23], [-0.07, 8.9, 43.12], [4.36, 8.85, 43.09], [5.38, 7.36, 42.76], [2.15, 11.13, 42.45], [1.14, 9.64, 42.12], [3.13, 9.6, 42.09], [5.34, 12.08, 41.98], [0.71, 11.25, 41.42], [3.58, 11.18, 41.37], [5.8, 6.4, 41.01], [2.16, 12.17, 40.91], [2.1, 8.74, 40.87], [1.73, 6.65, 40.78], [0.68, 9.73, 40.41], [3.55, 9.66, 40.36], [5.33, 8.83, 39.8], [1.14, 11.31, 39.69], [3.11, 11.26, 39.66], [2.11, 9.78, 39.33], [2.15, 5.68, 39.03], [-0.09, 12.06, 38.7], [4.33, 12.01, 38.66], [5.35, 6.63, 38.56], [3.58, 5.81, 38.0], [0.72, 5.72, 37.94], [1.71, 8.81, 37.58], [2.13, 6.72, 37.49], [5.36, 11.15, 37.44], [5.77, 9.06, 37.35], [0.37, 12.15, 36.98], [3.9, 12.06, 36.93], [2.13, 11.24, 36.37], [3.15, 5.87, 36.27], [1.18, 5.82, 36.23], [5.34, 12.19, 35.9], [5.38, 8.1, 35.6], [4.37, 6.61, 35.27], [-0.05, 6.57, 35.24], [2.16, 9.05, 35.13], [3.94, 8.22, 34.57], [0.41, 8.15, 34.52], [5.76, 11.23, 34.16], [5.38, 9.14, 34.06], [5.33, 5.71, 34.02], [1.69, 11.48, 33.92], [3.9, 6.7, 33.56], [0.37, 6.63, 33.5], [2.15, 5.8, 32.94], [4.36, 8.28, 32.84], [-0.06, 8.23, 32.81], [5.33, 6.75, 32.48], [2.11, 10.51, 32.18], [3.13, 9.03, 31.84], [1.16, 8.98, 31.81], [5.31, 11.46, 31.7], [3.54, 10.64, 31.15], [0.68, 10.56, 31.1], [4.95, 5.79, 30.71], [2.1, 11.57, 30.65], [2.18, 8.13, 30.58], [2.6, 6.05, 30.49], [3.59, 9.13, 30.15], [0.74, 9.05, 30.08], [5.36, 8.23, 29.57], [3.13, 10.72, 29.43], [1.16, 10.67, 29.39], [2.18, 9.18, 29.04], [2.21, 5.08, 28.74], [4.35, 11.47, 28.45], [-0.07, 11.44, 28.41], [5.41, 6.09, 28.2], [0.76, 5.19, 27.68], [3.66, 5.11, 27.67], [2.6, 8.17, 27.3], [2.24, 6.1, 27.2], [5.31, 10.53, 27.25], [4.97, 8.41, 27.17], [3.86, 11.5, 26.76], [0.36, 11.47, 26.71], [2.13, 10.63, 26.14], [1.35, 5.12, 26.0], [3.13, 5.09, 26.0], [5.29, 11.49, 25.74], [5.31, 14.28, 49.1], [4.48, 12.91, 48.89], [6.09, 12.87, 48.87], [2.09, 15.44, 48.4], [3.81, 14.4, 48.27], [0.39, 14.34, 48.23], [5.84, 1.65, 47.63], [5.3, 15.33, 47.72], [2.12, 3.92, 47.79], [1.75, 1.88, 47.66], [3.78, 12.76, 47.31], [0.34, 12.7, 47.27], [5.33, 3.9, 46.86], [4.29, 14.34, 46.55], [6.28, 14.3, 46.52], [5.26, 12.8, 46.25], [2.17, 0.86, 45.88], [3.08, 15.09, 45.53], [1.09, 15.03, 45.49], [5.4, 1.84, 45.29], [3.62, 0.99, 44.85], [0.76, 0.9, 44.78], [1.74, 3.99, 44.46], [2.17, 1.91, 44.34], [2.13, 14.16, 44.29], [5.8, 4.22, 44.23], [3.55, 15.18, 43.84], [0.68, 15.09, 43.78], [5.31, 14.26, 43.23], [3.19, 1.04, 43.12], [1.22, 0.99, 43.09], [2.12, 15.22, 42.76], [5.42, 3.27, 42.45], [4.41, 1.79, 42.12], [-0.01, 1.74, 42.09], [2.2, 4.22, 41.98], [3.98, 3.39, 41.42], [0.45, 3.32, 41.37], [2.53, 14.26, 41.01], [5.42, 4.31, 40.91], [5.37, 0.88, 40.87], [4.87, 14.51, 40.78], [3.94, 1.87, 40.41], [0.41, 1.8, 40.36], [2.19, 0.97, 39.8], [4.4, 3.45, 39.69], [-0.02, 3.41, 39.66], [5.37, 1.92, 39.33], [5.28, 13.54, 39.03], [3.17, 4.2, 38.7], [1.19, 4.15, 38.66], [2.09, 14.49, 38.56], [0.32, 13.67, 38.0], [3.85, 13.58, 37.94], [4.98, 0.96, 37.58], [5.27, 14.58, 37.49], [2.22, 3.3, 37.44], [2.64, 1.2, 37.35], [3.64, 4.29, 36.98], [0.76, 4.21, 36.93], [5.4, 3.38, 36.37], [-0.11, 13.73, 36.27], [4.32, 13.67, 36.23], [2.21, 4.34, 35.9], [2.24, 0.24, 35.6], [1.1, 14.47, 35.27], [3.09, 14.42, 35.24], [5.43, 1.19, 35.13], [0.8, 0.36, 34.57], [3.67, 0.29, 34.52], [2.62, 3.37, 34.16], [2.25, 1.28, 34.06], [2.06, 13.57, 34.02], [4.96, 3.62, 33.92], [0.64, 14.56, 33.56], [3.51, 14.48, 33.5], [5.29, 13.65, 32.94], [1.23, 0.42, 32.84], [3.2, 0.38, 32.81], [2.07, 14.61, 32.48], [5.37, 2.65, 32.18], [-0.0, 1.17, 31.84], [4.42, 1.12, 31.81], [2.18, 3.6, 31.7], [0.41, 2.78, 31.15], [3.95, 2.7, 31.11], [1.68, 13.65, 30.71], [5.36, 3.71, 30.65], [5.45, 0.27, 30.59], [5.75, 13.91, 30.5], [0.46, 1.27, 30.15], [4.0, 1.18, 30.08], [2.22, 0.36, 29.58], [6.38, 2.85, 29.43], [4.41, 2.79, 29.41], [5.46, 1.3, 29.06], [5.36, 12.97, 28.73], [1.18, 3.61, 28.44], [3.17, 3.55, 28.44], [2.14, 13.96, 28.2], [3.9, 13.05, 27.71], [0.39, 13.02, 27.64], [5.82, 0.39, 27.27], [5.33, 14.0, 27.19], [2.16, 2.66, 27.27], [1.82, 0.57, 27.13], [0.72, 3.61, 26.74], [3.63, 3.56, 26.75], [5.37, 2.66, 26.2], [4.37, 13.03, 26.01], [6.15, 13.01, 25.97], [2.2, 3.6, 25.74]], "relaxed_positions_A": [[3.69, 6.22, 6.9], [5.93, 5.83, 7.78], [4.04, 1.84, 7.22], [6.16, 1.88, 7.96], [1.08, 0.06, 7.82], [3.24, 0.03, 8.04], [3.35, 4.12, 8.25], [0.75, 3.83, 8.59], [3.79, 7.84, 10.12], [-0.06, 7.83, 10.18], [0.01, 3.99, 10.6], [4.28, 4.07, 10.67], [3.19, 5.99, 11.38], [0.85, 5.76, 11.43], [3.09, 1.98, 11.43], [0.6, 2.17, 11.57], [3.78, 6.13, 13.65], [6.26, 5.9, 13.78], [4.05, 1.79, 13.8], [6.38, 2.03, 13.82], [1.09, 0.14, 14.57], [3.22, 0.04, 14.67], [3.17, 3.93, 14.88], [0.65, 3.87, 15.05], [3.82, 7.8, 16.7], [-0.06, 7.86, 16.87], [-0.02, 3.97, 17.07], [4.26, 4.07, 17.17], [3.14, 5.96, 17.93], [0.82, 5.72, 17.94], [3.09, 1.98, 17.96], [0.61, 2.2, 18.1], [3.75, 6.19, 20.14], [6.25, 6.47, 20.17], [4.04, 1.81, 20.41], [-0.01, 2.04, 20.38], [1.07, 0.32, 21.53], [3.19, 0.06, 21.31], [2.99, 3.96, 21.05], [0.44, 4.14, 21.3], [4.05, 7.61, 23.12], [2.55, 8.54, 24.87], [0.47, 3.85, 23.38], [5.3, 2.61, 23.97], [4.4, 5.84, 24.62], [0.48, 5.78, 24.42], [3.81, 0.15, 25.66], [2.29, 2.94, 23.96], [3.63, 14.08, 6.9], [5.87, 13.69, 7.78], [3.98, 9.7, 7.22], [6.09, 9.74, 7.96], [1.02, 7.92, 7.82], [3.17, 7.89, 8.04], [3.29, 11.98, 8.25], [0.68, 11.69, 8.59], [3.72, 15.7, 10.12], [-0.13, 15.69, 10.18], [-0.06, 11.84, 10.6], [4.21, 11.93, 10.67], [3.13, 13.85, 11.38], [0.79, 13.62, 11.43], [3.02, 9.84, 11.43], [0.53, 10.03, 11.57], [3.71, 13.99, 13.65], [6.2, 13.76, 13.78], [3.99, 9.65, 13.8], [6.31, 9.88, 13.82], [1.03, 8.0, 14.57], [3.15, 7.89, 14.67], [3.1, 11.79, 14.88], [0.58, 11.73, 15.05], [3.75, 15.66, 16.7], [-0.13, 15.72, 16.87], [-0.08, 11.82, 17.07], [4.19, 11.93, 17.17], [3.08, 13.81, 17.93], [0.76, 13.58, 17.94], [3.03, 9.83, 17.96], [0.54, 10.06, 18.1], [3.68, 14.08, 20.11], [6.16, 14.37, 20.15], [4.02, 9.66, 20.36], [-0.03, 9.9, 20.37], [1.03, 8.18, 21.51], [3.13, 7.93, 21.24], [2.97, 11.83, 20.92], [0.43, 12.04, 21.23], [3.97, 15.2, 23.11], [1.25, 0.59, 24.47], [0.49, 11.86, 23.31], [5.36, 10.64, 24.05], [3.08, 13.49, 24.45], [0.56, 13.74, 24.41], [6.14, 8.3, 25.03], [2.39, 11.09, 23.83], [2.18, 6.43, 49.15], [1.34, 5.05, 48.93], [2.96, 5.02, 48.92], [5.35, 7.58, 48.44], [0.68, 6.55, 48.32], [3.66, 6.48, 48.28], [2.57, 9.52, 47.68], [2.17, 7.48, 47.76], [5.26, 11.79, 47.84], [4.89, 9.74, 47.71], [0.65, 4.91, 47.36], [3.6, 4.85, 47.32], [2.07, 11.76, 46.9], [1.15, 6.49, 46.59], [3.14, 6.45, 46.56], [2.12, 4.95, 46.29], [5.31, 8.72, 45.92], [6.34, 7.23, 45.58], [4.35, 7.18, 45.54], [2.13, 9.71, 45.34], [0.35, 8.85, 44.89], [3.89, 8.76, 44.82], [4.88, 11.86, 44.51], [5.3, 9.77, 44.39], [5.39, 6.31, 44.34], [2.54, 12.08, 44.27], [0.41, 7.33, 43.88], [3.94, 7.24, 43.83], [2.17, 6.41, 43.27], [-0.07, 8.9, 43.17], [4.36, 8.85, 43.13], [5.38, 7.37, 42.8], [2.16, 11.13, 42.5], [1.15, 9.65, 42.17], [3.13, 9.6, 42.14], [5.34, 12.08, 42.03], [0.72, 11.26, 41.47], [3.58, 11.18, 41.42], [5.8, 6.4, 41.05], [2.16, 12.17, 40.96], [2.11, 8.75, 40.91], [1.73, 6.66, 40.82], [0.68, 9.74, 40.46], [3.55, 9.66, 40.4], [5.33, 8.83, 39.84], [1.14, 11.32, 39.74], [3.12, 11.27, 39.71], [2.11, 9.79, 39.38], [2.15, 5.69, 39.07], [-0.09, 12.07, 38.74], [4.33, 12.01, 38.71], [5.36, 6.64, 38.6], [3.59, 5.82, 38.04], [0.72, 5.73, 37.99], [1.72, 8.82, 37.63], [2.13, 6.73, 37.53], [5.36, 11.16, 37.49], [5.78, 9.07, 37.39], [0.37, 12.16, 37.03], [3.9, 12.07, 36.97], [2.13, 11.24, 36.42], [3.16, 5.88, 36.31], [1.18, 5.82, 36.28], [5.34, 12.2, 35.95], [5.38, 8.1, 35.64], [4.37, 6.62, 35.31], [-0.05, 6.57, 35.28], [2.16, 9.05, 35.17], [3.94, 8.23, 34.62], [0.41, 8.15, 34.56], [5.76, 11.23, 34.2], [5.38, 9.14, 34.11], [5.33, 5.72, 34.06], [1.69, 11.49, 33.97], [3.91, 6.71, 33.6], [0.38, 6.63, 33.55], [2.15, 5.8, 32.99], [4.37, 8.29, 32.88], [-0.06, 8.24, 32.86], [5.33, 6.76, 32.53], [2.11, 10.52, 32.22], [3.14, 9.04, 31.89], [1.16, 8.98, 31.85], [5.32, 11.47, 31.75], [3.55, 10.65, 31.19], [0.69, 10.57, 31.14], [4.95, 5.8, 30.75], [2.1, 11.57, 30.69], [2.18, 8.14, 30.62], [2.61, 6.05, 30.51], [3.59, 9.13, 30.18], [0.74, 9.06, 30.11], [5.36, 8.22, 29.6], [3.13, 10.72, 29.47], [1.16, 10.68, 29.42], [2.18, 9.19, 29.08], [2.21, 5.08, 28.76], [4.35, 11.47, 28.47], [-0.06, 11.45, 28.43], [5.41, 6.11, 28.19], [0.77, 5.18, 27.69], [3.66, 5.11, 27.7], [2.59, 8.15, 27.34], [2.24, 6.09, 27.23], [5.31, 10.53, 27.27], [4.96, 8.41, 27.19], [3.87, 11.5, 26.77], [0.36, 11.48, 26.71], [2.13, 10.65, 26.13], [1.36, 5.12, 26.0], [3.14, 5.1, 26.01], [5.29, 11.49, 25.74], [5.31, 14.29, 49.15], [4.48, 12.91, 48.93], [6.09, 12.88, 48.92], [2.09, 15.44, 48.44], [3.81, 14.41, 48.32], [0.39, 14.34, 48.28], [5.84, 1.66, 47.68], [5.3, 15.34, 47.76], [2.13, 3.93, 47.84], [1.75, 1.89, 47.71], [3.79, 12.77, 47.36], [0.34, 12.71, 47.32], [5.34, 3.9, 46.9], [4.29, 14.35, 46.59], [6.28, 14.31, 46.56], [5.26, 12.8, 46.29], [2.17, 0.86, 45.92], [3.08, 15.09, 45.58], [1.09, 15.04, 45.54], [5.4, 1.85, 45.34], [3.62, 0.99, 44.89], [0.76, 0.9, 44.82], [1.74, 4.0, 44.51], [2.17, 1.91, 44.39], [2.13, 14.17, 44.34], [5.8, 4.22, 44.27], [3.55, 15.19, 43.88], [0.68, 15.1, 43.83], [5.31, 14.27, 43.27], [3.2, 1.05, 43.17], [1.22, 0.99, 43.13], [2.12, 15.23, 42.8], [5.42, 3.27, 42.5], [4.41, 1.79, 42.17], [-0.01, 1.74, 42.14], [2.2, 4.22, 42.03], [3.98, 3.4, 41.47], [0.45, 3.32, 41.42], [2.53, 14.26, 41.05], [5.42, 4.32, 40.96], [5.37, 0.89, 40.91], [4.87, 14.52, 40.82], [3.95, 1.88, 40.46], [0.41, 1.8, 40.4], [2.19, 0.97, 39.84], [4.41, 3.46, 39.74], [-0.02, 3.41, 39.71], [5.37, 1.93, 39.38], [5.28, 13.55, 39.07], [3.18, 4.21, 38.74], [1.2, 4.15, 38.71], [2.09, 14.5, 38.6], [0.32, 13.68, 38.04], [3.85, 13.59, 37.99], [4.98, 0.96, 37.63], [5.27, 14.59, 37.53], [2.22, 3.3, 37.49], [2.64, 1.21, 37.39], [3.64, 4.3, 37.03], [0.77, 4.21, 36.97], [5.4, 3.38, 36.42], [-0.11, 13.73, 36.31], [4.32, 13.68, 36.28], [2.21, 4.34, 35.95], [2.25, 0.25, 35.64], [1.11, 14.48, 35.31], [3.09, 14.43, 35.28], [5.43, 1.19, 35.17], [0.8, 0.37, 34.62], [3.67, 0.29, 34.56], [2.62, 3.37, 34.2], [2.25, 1.29, 34.11], [2.07, 13.57, 34.06], [4.96, 3.63, 33.97], [0.64, 14.57, 33.6], [3.51, 14.49, 33.55], [5.29, 13.66, 32.99], [1.23, 0.43, 32.88], [3.21, 0.38, 32.86], [2.07, 14.62, 32.53], [5.37, 2.66, 32.22], [-0.0, 1.18, 31.89], [4.42, 1.12, 31.85], [2.18, 3.61, 31.75], [0.41, 2.79, 31.19], [3.95, 2.71, 31.15], [1.69, 13.66, 30.75], [5.36, 3.71, 30.69], [5.45, 0.28, 30.64], [5.75, 13.92, 30.52], [0.46, 1.27, 30.19], [4.0, 1.19, 30.12], [2.21, 0.38, 29.59], [6.38, 2.85, 29.46], [4.42, 2.8, 29.44], [5.45, 1.3, 29.1], [5.36, 12.97, 28.75], [1.19, 3.6, 28.45], [3.19, 3.55, 28.45], [2.14, 13.99, 28.19], [3.9, 13.06, 27.72], [0.39, 13.03, 27.65], [5.82, 0.4, 27.3], [5.33, 14.0, 27.21], [2.18, 2.65, 27.27], [1.8, 0.57, 27.13], [0.75, 3.6, 26.74], [3.66, 3.56, 26.75], [5.4, 2.62, 26.21], [4.38, 13.03, 26.0], [6.16, 13.01, 25.98], [2.24, 3.61, 25.74]], "largest_force_eV_per_A": 0.043}, "notes_on_the_results": {"warnings": ["The joined cell has rearranged, moving an atom of Ag in Ag₂ZnSiS₄ by 3.5 Å, and another search could end elsewhere.", "The crystals have begun to react or mix, and the values include that. These atoms have lost at least half of their shortest bonds to their own crystal, and are bonded to the other: 2 Ag of Ag₂ZnSiS₄ (from S to Si), 1 S of Ag₂ZnSiS₄ (from Zn to Si) and 1 S of Ag₂ZnSiS₄ (from Zn to B)."]}, "run_times": ["structure search with the learned potential PET-MAD and D3 (320 atoms): 1,143 s on 16 vCPUs (AMD EPYC).", "r²SCAN+rVV10 potentials and edges of a bulk crystal in our DFT code, 2 runs (16 to 32 atoms): 14 s each on 16 vCPUs (AMD EPYC).", "HSE06 band edges of a bulk crystal in our DFT code, 2 runs (16 to 32 atoms): 9 to 16 s each on 16 vCPUs (AMD EPYC, Intel Xeon).", "r²SCAN+rVV10 relaxation of a slab in our DFT code, 3 runs (96 to 320 atoms): 160 to 1,758 s each on 16 vCPUs (AMD EPYC).", "r²SCAN+rVV10 single point of a slab in our DFT code, 3 runs (96 to 320 atoms): 56 to 544 s each on 16 vCPUs (AMD EPYC)."]}